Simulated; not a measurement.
{"property": "energy of slip along a plane", "host": "SiC", "host_structure": "zinc-blende", "slip": "slip by 1/6[1 1 -2] on (1 1 1), in the glide set", "condition": "−2% of biaxial strain", "series": ["The slip by 1/6[1 1 -2] on (1 1 1), in the glide set in zinc-blende SiC, by biaxial strain"], "definition": "It's the generalised stacking-fault energy: the excess over the perfect crystal, for each unit of area, as the crystal above a plane slips on that below. Its highest value is the unstable fault energy, and isn't a dislocation's Peierls barrier. On the straight path the atoms and the cell relax only along the normal. No atom relaxes along the vector, and the plane keeps its smallest cell, so a lower route may exist. The strain lies in the fault's plane, and the crystal is free along the normal.", "method": "r²SCAN, with plane waves and PAW, in a leaning periodic cell of 18 atoms with no vacuum, and one slip plane in its 23 Å. The learned potential PET-MAD mapped 77 shifts, up to 0.6 Å to either side of the straight path, in the unstrained neutral crystal. It found no route over 4% lower, and r²SCAN's top fell by under 2% when it was shaken and freed sideways. The plane waves faded out smoothly about a cutoff of 390 eV, with Gaussian smearing of 0.05 eV, and energies are taken to zero width. It was relaxed on 9×9×1 k-points, and its energy is on 15×15×1. The DFT code's search for lower electronic states ran on each final structure, and included magnetic ones. HSE06, PBEsol and LDA repeated the highest points and the end as single points on r²SCAN's structures, at 390, 390 and 390 eV. The structures were scaled by 1.000 for PBEsol and 0.994 for LDA, which brings the pure host to that functional's own volume. HSE06 took the coarser mesh, and its energies add r²SCAN's change from that to the finer one. There is no spin–orbit coupling, and no vibration or temperature. Neighbours are listed out to 2.30 Å, or to 1.22 times the nearest one's distance if that is more.", "known_errors": "The energy of slip hasn't been checked against measurements. Cells half as long again moved six curves' tops by 0.3% on average. A search on a wider grid, with about four times the points, found no lower unbroken path for any of 20 curves drawn at random. The effect of strain or of carriers hasn't been checked against measurements.", "geometry_r2SCAN": {"vector_in_the_printed_cells_ang": [1.509, 0.872, 0.0], "its_length_ang": 1.743, "gap_between_the_atomic_planes_ang": 0.643}, "straight_path": {"highest_energy_mJ_per_m2": {"r2SCAN": 3378, "HSE06": 3463, "PBEsol": 3181, "LDA": 3291}, "agreement": "The methods agree on the sign. They span 282, or 8% of their mean size.", "its_share_of_the_vector": 0.5, "steepest_slope_r2SCAN_GPa": 62.25, "curve_r2SCAN": {"share_of_the_vector": [0.1, 0.2, 0.3, 0.4, 0.5, 0.6, 0.7, 0.8, 0.9, 1.0], "energy_mJ_per_m2": [493, 1513, 2508, 3156, 3378, 3158, 2497, 1502, 486, -5.0], "restoring_stress_GPa": [49.74, 62.05, 48.53, 25.48, 0.16, -25.89, -49.25, -61.76, -49.53, 0.0], "expansion_along_the_normal_ang": [0.02, 0.05, 0.09, 0.12, 0.13, 0.12, 0.1, 0.06, 0.03, 0.01], "gap_on_the_mesh_eV": [1.33, 0.45, 0.0, 0.0, 0.0, 0.0, 0.0, 0.57, 1.37, 1.81], "shortest_distance_across_the_plane_ang": ["C–Si 1.79", "C–Si 1.75", "C–Si 1.74", "C–Si 1.73", "C–Si 1.73", "C–Si 1.73", "C–Si 1.73", "C–Si 1.75", "C–Si 1.79", "C–Si 1.86"]}, "at_the_highest_point_r2SCAN": {"on_the_coarser_mesh_mJ_per_m2": 3389, "nearest_inequivalent_atoms": [{"element": "C", "height_ang": -2.92, "neighbours_ang": "3 Si at 1.858, 1 Si at 1.880", "bader_charge_e": -2.92}, {"element": "Si", "height_ang": -2.27, "neighbours_ang": "4 C at 1.857", "bader_charge_e": 2.94}, {"element": "C", "height_ang": -0.42, "neighbours_ang": "2 Si at 1.728, 1 Si at 1.854", "bader_charge_e": -2.8}, {"element": "Si", "height_ang": 0.42, "neighbours_ang": "2 C at 1.728, 1 C at 1.854", "bader_charge_e": 2.82}, {"element": "C", "height_ang": 2.27, "neighbours_ang": "1 Si at 1.854, 3 Si at 1.859", "bader_charge_e": -2.95}, {"element": "Si", "height_ang": 2.92, "neighbours_ang": "3 C at 1.859, 1 C at 1.870", "bader_charge_e": 2.93}], "cell_ang": [[3.019, 0.0, 0.0], [1.509, 2.614, 0.0], [0.755, 0.436, 22.858]], "atoms_ang": ["Si 1.509 0.871 0.335", "C 1.509 0.871 2.214", "Si 3.019 1.743 2.859", "C 3.019 1.743 4.738", "Si 4.528 2.614 5.384", "C 4.528 2.614 7.264", "Si 1.509 0.871 7.907", "C 1.509 0.871 9.761", "Si 3.774 2.179 10.601", "C 3.774 2.179 12.456", "Si 0.755 0.436 13.103", "C 0.755 0.436 14.973", "Si 2.264 1.307 15.625", "C 2.264 1.307 17.498", "Si 3.774 2.179 18.147", "C 3.774 2.179 20.022", "Si 0.755 0.436 20.669", "C 0.755 0.436 22.547"]}}, "energy_at_the_straight_path's_end_mJ_per_m2": {"r2SCAN": -5.0, "HSE06": -12.8, "PBEsol": -23.5, "LDA": -21.6}, "perfect_crystal_r2SCAN": {"space_group": "F-43m (216)", "unstrained_cell_to_which_the_indices_refer": {"a_ang": 4.356, "b_ang": 4.356, "c_ang": 4.356, "alpha": 90.0, "beta": 90.0, "gamma": 90.0}, "bulk_modulus_at_fixed_shape_and_sites_GPa": 227, "unstrained_gap_eV": 1.72, "stress_xx_yy_zz_GPa_tension_positive": [-13.4, -13.4, 0.0], "atoms": [{"element": "Si", "neighbours_ang": "3 C at 1.858, 1 C at 1.882", "bader_charge_e": 2.92}, {"element": "C", "neighbours_ang": "3 Si at 1.858, 1 Si at 1.882", "bader_charge_e": -2.92}]}, "run_times": ["r²SCAN relaxation of the perfect crystal, in the DFT code (2 atoms): 8 s on 8 vCPUs (AMD EPYC).", "a search of paths of slip on the learned potential PET-MAD (10 atoms): 20 s on 16 vCPUs (AMD EPYC).", "r²SCAN single points of the perfect crystal, in the DFT code (18 atoms): 43 s on 8 vCPUs (Intel Xeon).", "r²SCAN relaxations and single points along a slip, in the DFT code, 2 runs (18 atoms): 64 to 533 s each on 16 vCPUs (AMD EPYC, Intel Xeon).", "HSE06 single points on r²SCAN's structures, in the DFT code (18 atoms): 113 s on 16 vCPUs (Intel Xeon).", "PBEsol search for the perfect crystal's volume, in the DFT code (2 atoms): 3 s on 8 vCPUs (AMD EPYC).", "PBEsol single points on r²SCAN's structures, in the DFT code (18 atoms): 31 s on 16 vCPUs (Intel Xeon).", "LDA search for the perfect crystal's volume, in the DFT code (2 atoms): 4 s on 8 vCPUs (AMD EPYC).", "LDA single points on r²SCAN's structures, in the DFT code (18 atoms): 19 s on 16 vCPUs (AMD EPYC)."]}